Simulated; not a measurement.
{"formula": "Rb2Li14Sn3O14", "space_group": "Immm", "property": "effective masses", "method": {"name": "r²SCAN without spin–orbit coupling or phonons, as the bare bands' conductivity masses, averaged over each edge's carriers at 300 K", "program": "The DFT code and BoltzTraP2 26.3.1", "known_error": "We have no test on bands as narrow as its holes', whose masses depend strongly on the functional, and whose real carriers often hop as small polarons, while in our tests the electrons' masses of 12 semiconductors were 8% off HSE06's."}, "notes": ["A carrier's mass is the harmonic mean over directions.", "The distance to the next band is the least at one k-point, among the states within 0.1 eV of the edge.", "The remaining notes are on the crystal's structure and ground state.", "The gap in r²SCAN is typically 20 to 30% too narrow, by our tests."], "values": {"electron_mass_mₑ": 0.54, "electron_masses_by_direction_mₑ": {"along a": 0.49, "along c": 0.55, "along b": 0.58}, "electron_density_of_states_mass_mₑ": 0.53, "effective_density_of_conduction_states_at_300_K_per_cm3": 9.6e+18, "conduction_bottom_at": "Γ", "distance_to_the_next_conduction_band_eV": 1.69, "hole_mass_mₑ": 5.9, "hole_masses_by_direction_mₑ": {"along b": 3.9, "along a": 7.9, "along c": 8.1}, "hole_density_of_states_mass_mₑ": 6.8, "effective_density_of_valence_states_at_300_K_per_cm3": 4.5e+20, "valence_top_at": "Γ", "distance_to_the_next_valence_band_eV": 0.0}, "structure": {"cell": {"a": 7.187, "b": 7.778, "c": 12.445}, "sites": [["Rb", "4e", 0.2674, 0, 0], ["Li", "4g", 0, 0.3407, 0], ["Li", "8l", 0, 0.3552, 0.2706], ["Li", "16o", 0.2274, 0.3418, 0.1357], ["Sn", "2c", 0.5, 0.5, 0], ["Sn", "4i", 0, 0, 0.2311], ["O", "4f", 0.2125, 0.5, 0], ["O", "8l", 0, 0.1781, 0.3733], ["O", "8l", 0, 0.2107, 0.1324], ["O", "8m", 0.2847, 0, 0.2454]], "relaxed_in": "r²SCAN", "starting_structure": "a guess, made by putting other elements into another crystal's structure, and relaxing or resizing it with learned potentials"}, "ground_state": {"method": "r²SCAN", "program": "dft", "energy_above_hull_meV_per_atom": 0, "magnetic_order": "none"}, "run_times": {"this_property": ["r²SCAN single point with band energies, 5 runs (33 atoms, 32 k-points): from 8 s (bands at 33 k-points) to 2.2 min (bands at 320 k-points) on 16 vCPUs, summing to 3.8 min.", "r²SCAN single point with band energies (33 atoms, 32 k-points, bands at 1 k-point): 24 s on 4 vCPUs (Intel Xeon).", "BoltzTraP2, band interpolation and Boltzmann transport (33 atoms, 11 bands, 323 irreducible k-points): 6 s on 4 vCPUs (Intel Xeon).", "Together these used 62 vCPU-minutes."]}}